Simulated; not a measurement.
{"formula": "Rb2TcF7", "space_group": "Pmmn", "property": "magnetic ground state among collinear orders", "method": {"name": "r²SCAN", "program": "dft", "known_error": "On insulators without a U in our tests, it told rightly whether a magnet has a net moment or is an antiferromagnet in 124 of 135, missed measured ordered moments by 0.4 μB on average, and gave an order to 9 of 22 that really have none. Its competing phases and elements may have used any of our builds. Put on one zero, their energies agreed within 0.13 meV per atom in nine of ten, but about one magnetic run in fifty ended in another state."}, "notes": ["The moments are spins alone, and a site's is that within a sphere whose radius is about 0.4 of its atom's shortest bond. That holds only a third to three quarters of a 4d or 5d ion's spin.", "A label such as F2 counts that element's sites, in the structure's order."], "caution": "Some of these results are doubtful; see the notes after them.", "values": {"magnetic_order": "antiferromagnetic", "kind_of_order_is_decided_in_this_method": true, "net_moment_μB_per_formula_unit": 0.0, "site_moments_μB": {"Tc": [1.15, -1.15], "F2": [0.03, -0.03], "F3": [0.05, -0.05]}, "list_of_orders": [{"order": "the ground state's order (spins opposed in all of the Tc–Tc pairs at 5.86 Å, all at 5.97 Å, half at 6.41 Å and half at 6.86 Å)", "energy_meV_per_magnetic_atom": -0.6}, {"order": "spins opposed in all of the Tc–Tc pairs at 5.86 Å, none at 5.97 Å, half at 6.41 Å and half at 6.86 Å", "energy_meV_per_magnetic_atom": -0.5}, {"order": "spins opposed in none of the Tc–Tc pairs at 5.86 Å, all at 5.97 Å, half at 6.41 Å and half at 6.86 Å", "energy_meV_per_magnetic_atom": -0.2}, {"order": "spins opposed in none of the Tc–Tc pairs at 5.86 Å, none at 5.97 Å, all at 6.41 Å and all at 6.86 Å", "energy_meV_per_magnetic_atom": 0.0}, {"order": "parallel spins", "energy_meV_per_magnetic_atom": 0}]}, "structure": {"origin_choice": 2, "cell": {"a": 5.857, "b": 5.973, "c": 10.304}, "sites": [["Rb", "2a", 0.25, 0.25, 0.1392], ["Rb", "2b", 0.25, 0.75, 0.5071], ["Tc", "2a", 0.25, 0.25, 0.736], ["F", "2a", 0.25, 0.25, 0.547], ["F", "4e", 0.25, 0.0567, 0.8863], ["F", "8g", 0.0106, 0.0355, 0.6992]], "relaxed_in": "r²SCAN", "starting_structure": "a guess, made by putting other elements into another crystal's structure, and relaxing or resizing it with learned potentials"}, "ground_state": {"method": "r²SCAN", "program": "dft", "energy_above_hull_meV_per_atom": 0}, "notes_on_the_results": {"notes": ["By their coarse meshes of k-points, the list's energies can be several meV off.", "The lowest orders that were compared lie within 1 meV per magnetic atom of each other, so in this method the crystal would order only below about 10 K, if at all, unless other pairs of spins couple more strongly.", "Spins are opposed in all of the Tc–Tc pairs at 5.86 Å and in all at 5.97 Å. The spins form alternating (110) layers, 4.2 Å apart.", "This is the lowest state found from eight collinear starts. The list's distances and energies, per Tc, are from rougher runs with fewer k-points, on the structure relaxed from parallel spins. With the full k-points, and relaxed only where that promised a gain, this state lies 0.6 meV per Tc below parallel spins. Relaxing this order promised next to no gain, so its structure is the one to which the parallel start relaxed. The list leaves out further states, from 0.0 up.", "Without a U, the gap in r²SCAN of a compound with moments on an open d shell can be several times too narrow."]}}